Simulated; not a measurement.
{"series": "Adsorption of compounds of Ta on hydroxylated β-Ga₂O₃(010), with 5.8 terminal OH and 5.8 bridging OH per nm²", "what_changes": "the ligands", "about": "These values are gathered from the members' own records, and the series may have further members that aren't given here. A pair of members is compared in the methods that have both. The methods disagree on it if two put it in opposite orders, each by more than any stated margin, and it's otherwise too close to tell if one is within that margin. Signs are counted likewise. A percentage is null where the mean size is within the margin. Agreement between methods doesn't show that they're right.", "quantities": [{"quantity": "adsorption energy, in eV", "methods_and_checks": ["Plane-wave PAW DFT, with one adsorbate in a periodic slab's cell. A learned potential proposed the poses, r²SCAN+rVV10 relaxed the best, and the other functionals took its lowest structure, which they relaxed again on metals and left as it was elsewhere, so another form may be lower in them. Each value is for the lowest structure found in which the adsorbate stays whole, counted from the clean slab and the free adsorbate, and is negative for binding. A member that reacted in every start, or in effect in its lowest structure, is missing. Reactions weren't searched for and no barrier was calculated, so a member with no remark on a lower product may be only metastable too. Members can also differ in their cell, as each one's coverage shows, and unlike surfaces in their slab's thickness and in how fully they're ended."], "members": [{"member": "TaCl5", "note": "0.7 per nm²; Ta bonded to the surface's O at 1.87 Å, hydrogen-bonded, with 2 O–H bonds of the slab opened; counted from a metastable form of the clean slab; its class is unchecked against measurements", "r²SCAN+rVV10": -2.25, "rev-vdW-DF2": -1.81, "RPBE-D3": -1.75, "HSE06-D3": -2.36, "ωB97M-V": -2.33}, {"member": "Ta(NMe2)5", "note": "0.7 per nm²; hydrogen-bonded; counted from a metastable form of the clean slab; its class is unchecked against measurements", "r²SCAN+rVV10": -1.16, "rev-vdW-DF2": -0.88, "RPBE-D3": -0.98, "HSE06-D3": -1.1, "ωB97M-V": -1.19}, {"member": "Ta(NtBu)(NEt2)3", "note": "0.5 per nm²; Ta bonded to the surface's O at 2.44 Å, hydrogen-bonded; counted from a metastable form of the clean slab; the search also met a lower product of a reaction, at -2.12 eV in r²SCAN+rVV10; its class is unchecked against measurements", "r²SCAN+rVV10": -1.45, "rev-vdW-DF2": -0.98, "RPBE-D3": -1.09, "HSE06-D3": -1.3, "ωB97M-V": -1.47}], "agreement": {"margin": 0.05, "all methods": {"on_each_member's_sign": {"agree": 3, "disagree": 0}, "on_each_pair's_order": {"agree": 3, "disagree": 0}}, "rev-vdW-DF2 against r²SCAN+rVV10": {"on_each_member's_sign": {"agree": 3, "disagree": 0}, "on_each_pair's_order": {"agree": 3, "disagree": 0}, "mean_difference": 0.397, "mean_absolute_difference_as_percent_of_the_mean_size": 24.5, "mean_absolute_difference_in_changes_between_members_as_percent_of_their_mean_size": 17.4}, "RPBE-D3 against r²SCAN+rVV10": {"on_each_member's_sign": {"agree": 3, "disagree": 0}, "on_each_pair's_order": {"agree": 3, "disagree": 0}, "mean_difference": 0.347, "mean_absolute_difference_as_percent_of_the_mean_size": 21.4, "mean_absolute_difference_in_changes_between_members_as_percent_of_their_mean_size": 29.4}, "HSE06-D3 against r²SCAN+rVV10": {"on_each_member's_sign": {"agree": 3, "disagree": 0}, "on_each_pair's_order": {"agree": 3, "disagree": 0}, "mean_difference": 0.0333, "mean_absolute_difference_as_percent_of_the_mean_size": 6.6, "mean_absolute_difference_in_changes_between_members_as_percent_of_their_mean_size": 23.9}, "ωB97M-V against r²SCAN+rVV10": {"on_each_member's_sign": {"agree": 3, "disagree": 0}, "on_each_pair's_order": {"agree": 3, "disagree": 0}, "mean_difference": -0.0433, "mean_absolute_difference_as_percent_of_the_mean_size": 2.7, "mean_absolute_difference_in_changes_between_members_as_percent_of_their_mean_size": 5.5}}}]}